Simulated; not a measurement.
{"material": "Pnnm FeP₂(010) on P-31m SrSb₂O₆(10-11)", "family": "junctions of semiconductors and insulators", "design": {"substrate": "SrSb2O6", "film": "FeP2", "fit": 1}, "method": "One abrupt interface between two stoichiometric slabs in vacuum, at 0 K, with the film strained to the substrate. Indices are on the axes of each space group's standard setting. Each crystal was relaxed beforehand in r²SCAN+rVV10 in VASP. The learned potential PET-MAD ranked its faces and endings, and with D3 chose the arrangement, and but for magnetic metals and some other magnets set the film's thinning and inner displacements and each slab's far face, which DFT holds as they are. r²SCAN+rVV10 in our DFT code (PAW, 480 eV, dipole correction) relaxed up to 6 Å on each side of the interface, and the same atoms of each slab alone, for up to three pairs of endings. The values are those of the pair with the highest work of separation less the cost of its two cuts, which is the potential's less what the bare slabs gain in DFT. Band edges are those of the unstrained bulk crystals in HSE06, plus any spin–orbit shift from r²SCAN in VASP, lined up by the atoms' potentials in each slab's middle, and followed to the interface along any field there.", "check_against_measurements": {"summary": "The valence offsets were compared with published measurements on 103 pairs, whatever face was measured, and the conduction offsets on 40, many of them derived from measured gaps. They were 0.91 and 0.93 eV off (root mean square). Half of the valence offsets were within 0.38 eV, but 19 missed by over 1 eV, and the worst by 3.9 eV. Sorted afterwards, those with a face that is said to be made neutral by a partly filled plane, or with a warning of a field, did no better than predicting no change, and those with a gap of over 6 eV were about 1.2 eV off. The work and the dipole are unchecked. About a fifth of the library was added after this comparison: most of its magnets, ordered alloys and semimetals, every crystal of over 24 atoms, and those with Pr, Nd or a noble gas.", "properties": {"valence offset": {"bar": "missed, with a mean error in a change of 0.92 eV, against a bar of 0.35 and 1.76 for predicting no change", "least_change_taken_as_resolved": "0.95 eV"}, "conduction offset": {"bar": "missed, with a mean error in a change of 0.70 eV, against a bar of 0.35 and 1.42 for predicting no change", "least_change_taken_as_resolved": "0.95 eV"}}}, "warnings": ["Nothing tests how far the two crystals would react in time, or whether this interface could be grown. Other faces, endings or oxygen contents can give very different values."], "caution": "Some of these results are doubtful; see the notes after them.", "substrate": {"formula": "SrSb2O6", "space_group": "P-31m", "lattice_lengths_A": [5.286, 5.286, 5.347], "face": "(10-11)", "cells_in_the_ending": 1, "outer_planes_before_relaxing": "O₂, SbO at 0.7 Å, SrO at 1.3 Å, Sb at 1.7 Å", "on_the_relaxed_bare_face": "each element's outermost atom lies at a depth of 0.0 Å for O, 0.7 Å for Sb and 1.0 Å for Sr", "hse06_gap_eV": 4.86, "r2scan_rvv10_gap_without_spin_orbit_coupling_eV": 3.7, "spin_orbit_coupling_included": true, "bare_ionisation_energy_eV": 8.79, "bare_electron_affinity_eV": 3.93}, "film": {"formula": "FeP2", "space_group": "Pnnm", "lattice_lengths_A": [4.918, 5.621, 2.711], "face": "(010)", "cells_in_the_ending": 1, "outer_planes_before_relaxing": "P, Fe at 0.7 Å, P at 1.5 Å, P at 2.8 Å", "on_the_relaxed_bare_face": "each element's outermost atom lies at a depth of 0.0 Å for P and 1.0 Å for Fe", "note": "The lattice lengths are the unstrained crystal's, and the bare levels the strained film's.", "hse06_gap_eV": 1.61, "r2scan_rvv10_gap_without_spin_orbit_coupling_eV": 0.68, "spin_orbit_coupling_included": false, "bare_ionisation_energy_eV": 6.42, "bare_electron_affinity_eV": 4.81}, "fit": "6 cells of FeP₂(010) on 2 of SrSb₂O₆(10-11), with [001] along [1-210], in 74.4 Å² and 252 atoms; the film is strained by −2.5% and −4.6% in the plane and +1.5% along its normal", "values": {"valence_offset_eV": 3.28, "conduction_offset_eV": 0.04, "work_of_separation_J_per_m2": 0.87, "shortest_distance_across_A": 1.55, "interface_dipole_eV": 0.92, "alignment": "between types I and II, as the two conduction edges are nearly level"}, "standard_errors": {}, "definitions": {"valence_offset_eV": "The film's valence edge less the substrate's.", "conduction_offset_eV": "The film's conduction edge less the substrate's.", "work_of_separation_J_per_m2": "The energy to part the interface into two relaxed slabs, with the film still strained.", "shortest_distance_across_A": "The shortest distance between an atom of the substrate and one of the film.", "interface_dipole_eV": "How far joining raises the film's levels against the substrate's, from where a common vacuum level puts them."}, "search": ["the learned potential PET-MAD, with D3's dispersion, relaxed 32 placings, and has a work of separation of 1.26 J/m² for this one", "SrSb₂O₆ ends, before relaxing and in one cell of its face, in O₂, SbO at 0.7 Å, SrO at 1.3 Å, Sb at 1.7 Å", "FeP₂ ends, before relaxing and in one cell of its face, in P, Fe at 0.7 Å, P at 1.5 Å, P at 2.8 Å"], "other_endings": [], "bonding": "shortest distance across 1.55 Å (P–O, the film's atom first); contacts within 1.17 times their covalent radii and 0.7 Å of both atoms' shortest: P–O 4.0 per nm² at 1.55–1.67 Å, P–Sb 1.3 per nm² at 2.50 Å, Fe–Sb 1.3 per nm² at 2.94 Å, P–Sr 2.7 per nm² at 3.30–3.39 Å", "structure": {"cell_A": [[5.286, 0.0, 0.0], [0.0, 14.079, 0.0], [0.0, 0.0, 56.0]], "symbols": "O O Sb O Sr O Sb O O O O Sb O Sr O Sb O O O O Sb O Sr O Sb O O O O Sb O Sr O Sb O O O O Sb O Sr O Sb O O O O Sb O Sr O Sb O O O O Sb O Sr O Sb O O O O Sb O Sr O Sb O O O O Sb O Sr O Sb O O O O Sb O Sr O Sb O O O O Sb O Sr O Sb O O O O Sb O Sr O Sb O O P Fe P P Fe P P Fe P P Fe P P Fe P P Fe P P Fe P P Fe P P Fe P P Fe P P Fe P P Fe P P Fe P P Fe P P Fe P P Fe P P Fe P P Fe P P Fe P P Fe P P Fe P P Fe P P Fe P P Fe P P Fe P P Fe P P Fe P P Fe P P Fe P P Fe P P Fe P P Fe P P Fe P P Fe P P Fe P P Fe P P Fe P P Fe P P Fe P P Fe P P Fe P P Fe P P Fe P P Fe P P Fe P P Fe P P Fe P P Fe P", "substrate_atoms": 108, "positions_from_the_learned_potential_A": [[3.73, 3.11, 6.58], [4.78, 0.35, 6.62], [5.24, 2.03, 7.27], [0.98, 3.77, 7.31], [0.15, 6.21, 7.63], [1.72, 1.43, 8.0], [2.66, 3.19, 8.23], [3.3, 5.04, 8.67], [4.27, 2.21, 8.96], [0.99, 6.16, 9.99], [1.96, 3.38, 10.1], [2.64, 5.19, 10.55], [3.63, 6.9, 10.87], [0.02, 2.18, 11.2], [4.29, 4.48, 11.44], [0.0, 6.19, 11.73], [3.29, 0.98, 12.17], [1.65, 5.22, 12.3], [1.0, 2.1, 13.48], [4.64, 6.34, 13.61], [2.64, 1.13, 14.05], [3.64, 2.84, 14.34], [2.64, 5.15, 14.63], [4.29, 0.42, 14.92], [0.0, 2.12, 15.21], [0.65, 3.96, 15.65], [1.65, 1.15, 15.78], [3.64, 5.08, 16.96], [4.64, 2.28, 17.09], [5.29, 4.11, 17.53], [1.0, 5.81, 17.81], [2.64, 1.09, 18.1], [1.65, 3.4, 18.4], [2.64, 5.1, 18.68], [3.29, 6.93, 19.12], [4.29, 4.13, 19.25], [3.64, 1.02, 20.43], [1.99, 5.25, 20.56], [5.29, 0.05, 21.0], [0.98, 1.77, 21.29], [5.28, 4.04, 21.58], [4.26, 6.4, 21.98], [2.64, 1.05, 22.13], [3.23, 2.93, 22.63], [4.3, 0.11, 22.75], [1.07, 3.99, 24.41], [1.96, 1.15, 23.96], [2.69, 2.9, 24.54], [3.66, 4.66, 24.97], [5.23, 0.04, 25.18], [4.36, 2.29, 25.28], [5.2, 4.03, 26.08], [1.55, 5.83, 26.56], [1.71, 1.77, 26.29], [1.09, 10.15, 6.58], [2.14, 7.38, 6.62], [2.6, 9.07, 7.27], [3.63, 10.81, 7.31], [2.79, 13.25, 7.63], [4.36, 8.47, 8.0], [0.02, 10.23, 8.23], [0.66, 12.08, 8.67], [1.63, 9.25, 8.96], [3.63, 13.19, 9.99], [4.6, 10.42, 10.1], [0.0, 12.23, 10.55], [0.99, 13.94, 10.87], [2.66, 9.22, 11.2], [1.65, 11.52, 11.44], [2.64, 13.23, 11.73], [0.65, 8.02, 12.17], [4.29, 12.25, 12.3], [3.64, 9.14, 13.48], [1.99, 13.38, 13.61], [5.29, 8.17, 14.05], [1.0, 9.87, 14.34], [-0.0, 12.19, 14.63], [1.65, 7.46, 14.92], [2.64, 9.16, 15.21], [3.29, 11.0, 15.65], [4.29, 8.19, 15.78], [1.0, 12.12, 16.96], [1.99, 9.31, 17.09], [2.64, 11.15, 17.53], [3.64, 12.85, 17.81], [-0.0, 8.12, 18.1], [4.29, 10.44, 18.4], [0.0, 12.14, 18.68], [0.65, 13.97, 19.12], [1.65, 11.17, 19.25], [1.0, 8.06, 20.43], [4.64, 12.29, 20.56], [2.64, 7.09, 21.0], [3.62, 8.8, 21.34], [2.66, 11.14, 21.53], [1.67, 13.41, 21.84], [5.29, 8.11, 22.15], [0.63, 9.97, 22.56], [1.61, 7.1, 22.73], [3.68, 11.09, 24.08], [4.69, 8.3, 24.1], [0.09, 10.13, 24.45], [0.99, 11.88, 24.73], [2.76, 6.99, 24.85], [1.73, 9.42, 25.26], [2.59, 11.27, 25.73], [3.18, 12.98, 26.45], [4.38, 10.39, 26.51], [3.05, 4.05, 49.42], [4.37, 5.61, 48.47], [3.05, 7.21, 47.81], [4.37, 4.9, 46.48], [3.05, 8.03, 45.72], [4.37, 6.48, 44.97], [3.05, 4.12, 43.66], [4.37, 5.69, 42.89], [3.05, 7.26, 42.13], [4.37, 4.91, 40.81], [3.05, 8.04, 40.04], [4.37, 6.47, 39.28], [3.05, 4.12, 37.95], [4.37, 5.69, 37.19], [3.05, 7.26, 36.42], [4.37, 4.91, 35.1], [3.05, 8.04, 34.34], [4.37, 6.47, 33.57], [3.05, 4.13, 32.28], [4.37, 5.69, 31.51], [3.04, 7.23, 30.77], [4.36, 4.94, 29.41], [3.03, 7.97, 28.77], [4.32, 6.49, 27.82], [3.05, 13.43, 49.42], [4.37, 0.91, 48.47], [3.05, 2.51, 47.81], [4.37, 0.2, 46.48], [3.05, 3.33, 45.72], [4.37, 1.79, 44.97], [3.05, 13.51, 43.66], [4.37, 1.0, 42.89], [3.05, 2.56, 42.13], [4.37, 0.22, 40.81], [3.05, 3.34, 40.04], [4.37, 1.78, 39.28], [3.05, 13.51, 37.95], [4.37, 1.0, 37.19], [3.05, 2.56, 36.42], [4.37, 0.22, 35.1], [3.05, 3.34, 34.34], [4.37, 1.78, 33.57], [3.04, 13.5, 32.23], [4.37, 0.97, 31.51], [3.06, 2.56, 30.76], [4.38, 0.16, 29.46], [3.07, 3.35, 28.79], [4.31, 1.69, 27.98], [3.05, 8.74, 49.42], [4.37, 10.3, 48.47], [3.05, 11.9, 47.81], [4.37, 9.59, 46.48], [3.05, 12.72, 45.72], [4.37, 11.17, 44.97], [3.05, 8.82, 43.66], [4.37, 10.38, 42.89], [3.05, 11.95, 42.13], [4.37, 9.6, 40.81], [3.05, 12.73, 40.04], [4.37, 11.16, 39.28], [3.05, 8.82, 37.95], [4.37, 10.38, 37.19], [3.05, 11.95, 36.42], [4.37, 9.6, 35.1], [3.05, 12.73, 34.34], [4.37, 11.16, 33.57], [3.05, 8.82, 32.28], [4.37, 10.38, 31.51], [3.05, 11.94, 30.71], [4.35, 9.5, 29.51], [3.1, 12.65, 28.6], [4.5, 11.07, 28.03], [0.4, 4.05, 49.42], [1.73, 5.61, 48.47], [0.41, 7.21, 47.81], [1.73, 4.9, 46.48], [0.41, 8.03, 45.72], [1.73, 6.48, 44.97], [0.41, 4.12, 43.66], [1.73, 5.69, 42.89], [0.41, 7.26, 42.13], [1.73, 4.91, 40.81], [0.4, 8.04, 40.04], [1.73, 6.47, 39.28], [0.41, 4.12, 37.95], [1.73, 5.69, 37.19], [0.41, 7.26, 36.42], [1.73, 4.91, 35.1], [0.4, 8.04, 34.34], [1.73, 6.47, 33.57], [0.4, 4.11, 32.25], [1.72, 5.68, 31.52], [0.4, 7.24, 30.78], [1.71, 4.86, 29.46], [0.37, 7.98, 28.79], [1.66, 6.46, 27.99], [0.4, 13.43, 49.42], [1.73, 0.91, 48.47], [0.41, 2.51, 47.81], [1.73, 0.2, 46.48], [0.41, 3.33, 45.72], [1.73, 1.79, 44.97], [0.41, 13.51, 43.66], [1.73, 1.0, 42.89], [0.41, 2.56, 42.13], [1.73, 0.22, 40.81], [0.4, 3.34, 40.04], [1.73, 1.78, 39.28], [0.41, 13.51, 37.95], [1.73, 1.0, 37.19], [0.41, 2.56, 36.42], [1.73, 0.22, 35.1], [0.4, 3.34, 34.34], [1.73, 1.78, 33.57], [0.42, 13.52, 32.26], [1.73, 0.99, 31.46], [0.39, 2.54, 30.72], [1.76, 0.2, 29.29], [0.36, 3.31, 28.68], [1.82, 1.9, 27.86], [0.4, 8.74, 49.42], [1.73, 10.3, 48.47], [0.41, 11.9, 47.81], [1.73, 9.59, 46.48], [0.41, 12.72, 45.72], [1.73, 11.17, 44.97], [0.41, 8.82, 43.66], [1.73, 10.38, 42.89], [0.41, 11.95, 42.13], [1.73, 9.6, 40.81], [0.4, 12.73, 40.04], [1.73, 11.16, 39.28], [0.41, 8.82, 37.95], [1.73, 10.38, 37.19], [0.41, 11.95, 36.42], [1.73, 9.6, 35.1], [0.4, 12.73, 34.34], [1.73, 11.16, 33.57], [0.41, 8.83, 32.28], [1.73, 10.38, 31.51], [0.42, 11.95, 30.75], [1.72, 9.5, 29.49], [0.43, 12.69, 28.75], [1.7, 11.1, 28.05]], "relaxed_positions_A": [[3.73, 3.11, 6.58], [4.78, 0.35, 6.62], [5.24, 2.03, 7.27], [0.98, 3.77, 7.31], [0.15, 6.21, 7.63], [1.72, 1.43, 8.0], [2.66, 3.19, 8.23], [3.3, 5.04, 8.67], [4.27, 2.21, 8.96], [0.99, 6.16, 9.99], [1.96, 3.38, 10.1], [2.64, 5.19, 10.55], [3.63, 6.9, 10.87], [0.02, 2.18, 11.2], [4.29, 4.48, 11.44], [0.0, 6.19, 11.73], [3.29, 0.98, 12.17], [1.65, 5.22, 12.3], [1.0, 2.1, 13.48], [4.64, 6.34, 13.61], [2.64, 1.13, 14.05], [3.64, 2.84, 14.34], [2.64, 5.15, 14.63], [4.29, 0.42, 14.92], [0.0, 2.12, 15.21], [0.65, 3.96, 15.65], [1.65, 1.15, 15.78], [3.64, 5.08, 16.96], [4.64, 2.28, 17.09], [5.29, 4.11, 17.53], [1.0, 5.81, 17.81], [2.64, 1.09, 18.1], [1.65, 3.4, 18.4], [2.64, 5.1, 18.68], [3.29, 6.93, 19.12], [4.29, 4.13, 19.25], [3.64, 1.02, 20.43], [1.99, 5.25, 20.56], [5.29, 0.05, 21.0], [0.98, 1.76, 21.25], [5.3, 4.05, 21.68], [4.27, 6.4, 21.94], [2.64, 1.04, 22.12], [3.2, 2.92, 22.58], [4.29, 0.09, 22.73], [1.01, 3.99, 24.31], [1.92, 1.16, 23.93], [2.64, 2.93, 24.5], [3.58, 4.69, 24.85], [5.24, 0.06, 25.21], [4.32, 2.32, 25.21], [5.12, 4.08, 25.98], [1.71, 5.82, 26.65], [1.73, 1.88, 26.29], [1.09, 10.15, 6.58], [2.14, 7.38, 6.62], [2.6, 9.07, 7.27], [3.63, 10.81, 7.31], [2.79, 13.25, 7.63], [4.36, 8.47, 8.0], [0.02, 10.23, 8.23], [0.66, 12.08, 8.67], [1.63, 9.25, 8.96], [3.63, 13.19, 9.99], [4.6, 10.42, 10.1], [0.0, 12.23, 10.55], [0.99, 13.94, 10.87], [2.66, 9.22, 11.2], [1.65, 11.52, 11.44], [2.64, 13.23, 11.73], [0.65, 8.02, 12.17], [4.29, 12.25, 12.3], [3.64, 9.14, 13.48], [1.99, 13.38, 13.61], [5.29, 8.17, 14.05], [1.0, 9.87, 14.34], [0.0, 12.19, 14.63], [1.65, 7.46, 14.92], [2.64, 9.16, 15.21], [3.29, 11.0, 15.65], [4.29, 8.19, 15.78], [1.0, 12.12, 16.96], [1.99, 9.31, 17.09], [2.64, 11.15, 17.53], [3.64, 12.85, 17.81], [0.0, 8.12, 18.1], [4.29, 10.44, 18.4], [0.0, 12.14, 18.68], [0.65, 13.97, 19.12], [1.65, 11.17, 19.25], [1.0, 8.06, 20.43], [4.64, 12.29, 20.56], [2.64, 7.09, 21.0], [3.62, 8.8, 21.31], [2.67, 11.14, 21.6], [1.66, 13.41, 21.81], [5.28, 8.11, 22.15], [0.62, 9.95, 22.55], [1.62, 7.09, 22.71], [3.68, 11.03, 24.05], [4.71, 8.28, 24.09], [0.09, 10.13, 24.46], [0.99, 11.88, 24.67], [2.72, 7.06, 24.89], [1.72, 9.42, 25.26], [2.59, 11.3, 25.7], [3.21, 13.03, 26.26], [4.4, 10.42, 26.54], [3.09, 4.05, 49.48], [4.41, 5.61, 48.53], [3.09, 7.2, 47.87], [4.41, 4.89, 46.54], [3.09, 8.03, 45.78], [4.41, 6.48, 45.03], [3.09, 4.12, 43.72], [4.41, 5.69, 42.95], [3.09, 7.26, 42.19], [4.41, 4.91, 40.87], [3.09, 8.03, 40.1], [4.41, 6.47, 39.34], [3.09, 4.12, 38.01], [4.41, 5.69, 37.25], [3.09, 7.26, 36.48], [4.41, 4.91, 35.16], [3.09, 8.03, 34.4], [4.41, 6.47, 33.64], [3.1, 4.14, 32.33], [4.41, 5.7, 31.56], [3.09, 7.24, 30.82], [4.41, 4.93, 29.45], [3.11, 7.96, 28.8], [4.39, 6.52, 27.79], [3.09, 13.43, 49.48], [4.41, 0.91, 48.53], [3.09, 2.51, 47.87], [4.41, 0.2, 46.54], [3.09, 3.33, 45.78], [4.41, 1.79, 45.03], [3.09, 13.51, 43.72], [4.41, 1.0, 42.95], [3.09, 2.56, 42.19], [4.41, 0.21, 40.87], [3.09, 3.34, 40.1], [4.41, 1.78, 39.34], [3.09, 13.51, 38.01], [4.41, 1.0, 37.25], [3.09, 2.56, 36.48], [4.41, 0.21, 35.16], [3.09, 3.34, 34.4], [4.41, 1.78, 33.64], [3.07, 13.52, 32.29], [4.41, 0.98, 31.57], [3.11, 2.57, 30.82], [4.41, 0.19, 29.52], [3.13, 3.34, 28.83], [4.4, 1.68, 27.97], [3.09, 8.74, 49.48], [4.41, 10.3, 48.53], [3.09, 11.9, 47.87], [4.41, 9.59, 46.54], [3.09, 12.72, 45.78], [4.41, 11.17, 45.03], [3.09, 8.82, 43.72], [4.41, 10.38, 42.95], [3.09, 11.95, 42.19], [4.41, 9.6, 40.87], [3.09, 12.73, 40.1], [4.41, 11.16, 39.34], [3.09, 8.82, 38.01], [4.41, 10.38, 37.25], [3.09, 11.95, 36.48], [4.41, 9.6, 35.16], [3.09, 12.73, 34.4], [4.41, 11.16, 33.64], [3.09, 8.83, 32.32], [4.41, 10.39, 31.55], [3.09, 11.94, 30.76], [4.42, 9.53, 29.51], [3.13, 12.66, 28.68], [4.55, 11.12, 28.04], [0.44, 4.05, 49.48], [1.77, 5.61, 48.53], [0.45, 7.2, 47.87], [1.77, 4.89, 46.54], [0.45, 8.03, 45.78], [1.77, 6.48, 45.03], [0.45, 4.12, 43.72], [1.77, 5.69, 42.95], [0.45, 7.26, 42.19], [1.77, 4.91, 40.87], [0.45, 8.03, 40.1], [1.77, 6.47, 39.34], [0.45, 4.12, 38.01], [1.77, 5.69, 37.25], [0.45, 7.26, 36.48], [1.77, 4.91, 35.16], [0.45, 8.03, 34.4], [1.77, 6.47, 33.64], [0.43, 4.12, 32.32], [1.76, 5.68, 31.57], [0.45, 7.24, 30.83], [1.76, 4.84, 29.53], [0.42, 7.96, 28.81], [1.75, 6.44, 28.07], [0.44, 13.43, 49.48], [1.77, 0.91, 48.53], [0.45, 2.51, 47.87], [1.77, 0.2, 46.54], [0.45, 3.33, 45.78], [1.77, 1.79, 45.03], [0.45, 13.51, 43.72], [1.77, 1.0, 42.95], [0.45, 2.56, 42.19], [1.77, 0.21, 40.87], [0.45, 3.34, 40.1], [1.77, 1.78, 39.34], [0.45, 13.51, 38.01], [1.77, 1.0, 37.25], [0.45, 2.56, 36.48], [1.77, 0.21, 35.16], [0.45, 3.34, 34.4], [1.77, 1.78, 33.64], [0.46, 13.53, 32.33], [1.77, 1.02, 31.51], [0.42, 2.55, 30.79], [1.79, 0.24, 29.29], [0.4, 3.31, 28.76], [1.83, 1.95, 27.86], [0.44, 8.74, 49.48], [1.77, 10.3, 48.53], [0.45, 11.9, 47.87], [1.77, 9.59, 46.54], [0.45, 12.72, 45.78], [1.77, 11.17, 45.03], [0.45, 8.82, 43.72], [1.77, 10.38, 42.95], [0.45, 11.95, 42.19], [1.77, 9.6, 40.87], [0.45, 12.73, 40.1], [1.77, 11.16, 39.34], [0.45, 8.82, 38.01], [1.77, 10.38, 37.25], [0.45, 11.95, 36.48], [1.77, 9.6, 35.16], [0.45, 12.73, 34.4], [1.77, 11.16, 33.64], [0.45, 8.84, 32.32], [1.77, 10.38, 31.54], [0.46, 11.96, 30.81], [1.77, 9.51, 29.47], [0.45, 12.71, 28.8], [1.72, 11.16, 28.04]], "largest_force_eV_per_A": 0.043}, "notes_on_the_results": {"warnings": ["The joined cell has next to no gap in r²SCAN, so the offsets depend on how the states there are filled.", "The joined cell has rearranged, moving an atom of O in SrSb₂O₆ by 1.2 Å, and another search could end elsewhere.", "The crystals have begun to react or mix, and the values include that. These atoms have lost at least half of their shortest bonds to their own crystal, and are bonded to the other: 2 O of SrSb₂O₆ (from Sb to P)."]}, "run_times": ["structure search with the learned potential PET-MAD and D3 (252 atoms): 463 s on 16 vCPUs (AMD EPYC).", "r²SCAN+rVV10 potentials and edges of a bulk crystal in our DFT code, 2 runs (6 to 9 atoms): 5 to 7 s each on 16 vCPUs (AMD EPYC).", "HSE06 band edges of a bulk crystal in our DFT code, 2 runs (6 to 9 atoms): 6 to 9 s each on 16 vCPUs (AMD EPYC).", "r²SCAN+rVV10 relaxation of a slab in our DFT code, 3 runs (108 to 252 atoms): 152 to 2,328 s each on 16 vCPUs (AMD EPYC, Intel Xeon).", "r²SCAN+rVV10 single point of a slab in our DFT code, 3 runs (108 to 252 atoms): 49 to 610 s each on 16 vCPUs (AMD EPYC, Intel Xeon)."]}